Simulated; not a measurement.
{"series": "N₂ molecules in amorphous In–Ga–Zn oxide (In:Ga:Zn = 2:1:2)", "what_changes": "the site", "about": "These values are gathered from the members' own records, and the series may have further members that aren't given here. A pair of members is compared in the methods that have both. The methods disagree on it if two put it in opposite orders, each by more than any stated margin, and it's otherwise too close to tell if one is within that margin. Signs are counted likewise. A percentage is null where the mean size is within the margin. Agreement between methods doesn't show that they're right.", "quantities": [{"quantity": "the barrier of the lowest hop found at charge 0 (N₂ moves to another place), in eV", "methods_and_checks": ["Plane-wave PAW DFT in our DFT code, in periodic amorphous cells of about 72 metal atoms that a learned potential quenched and r²SCAN relaxed. r²SCAN found the structures, and the hybrids are single points there. DD-PBE0 has 1/ε∞ of exact exchange, and HISS is a double range-separated hybrid. Each site is an O that was chosen beside its cell's widest void. \"HSE06, relaxed\" is no single point, but has each structure converged again in HSE06. At each charge DFT relaxed starting structures about the site. Where a first round of those gave a form of the wanted sort, with an even number of electrons, a learned potential proposed more. The lowest form of that sort was taken, which needn't be the lowest in the cell. Where hops were searched, it then settled, step by step, into any lower minimum that it reaches with its charge kept, either over less than 0.2 eV or, if that minimum is no hop away, by a way no higher than its lowest hop. The film wasn't annealed about it. Only whole, neutral N₂ was searched. The first starts lay within about 3.5 Å of the chosen O, and were followed wherever they relaxed to. No dispersion correction was added, which would lower a molecule's energy in the film. Its turning and rattling are treated as harmonic vibrations, which is crude in a wide void. A hop moves the defect by over 1.5 Å, or changes which anions are bonded to each other. It keeps its charge all the way, and in r²SCAN has a barrier back of at least 0.15 eV. Ways on which the charge leaves for a band weren't aimed at, and don't count. A hop may only cross the void that it's in, and leaving that can take several times as much, so the lowest doesn't show how mobile it is. It starts beside its cell's widest void, so the barriers to leaving that are probably higher than those between narrower places. A hop's barrier is r²SCAN's highest saddle over the start, with no zero-point energy or correction for images. Where it has several, those within 0.1 eV of that one were tested too, and some lower ones, as where its prefactor is large. Its rate adds the waiting time over any of them that lengthens the wait by a quarter or more in some method. An untested one may still be the slowest. A rate is along that one way, and counts no time in any minimum but the start. A hop's end may fall further. A single hop may be undone, so these aren't the activation energies of diffusion. A hop is a site's lowest of its sort in r²SCAN, even where the defect would sooner ionise. A site has no value where none of that sort was converged, and may have none where its search suggests a lower one, so those that have one needn't be typical. Nor has it one in a method in which the hop is shallow, with a filled level at its start or a counted saddle over the conduction edge or within 0.3 eV of it. Of a site's hops that end with the same sort of bonds among anions, only the lowest counts, and none does where a lower way was left unjoined. At 14 sites of seven such defects in two compositions, r²SCAN's search was repeated with about twice the starts and paths. Two, of F and Cl in an O's place, found lower starts and hadn't ended. Of the others' 14 lowest barriers, eight stayed within 0.05 eV, and six fell, by 3 to 23%, so a lower hop is often missed. Converged again in cells four times as large, in r²SCAN at the lower cutoff, 13 barriers moved by 0.06 eV (root mean square; 4% of their mean), and one of them by about 20%. Another, which moves 26 atoms, didn't converge there. At the same structures, 94 r²SCAN barriers, none of them O₂'s, differed in VASP by 0.05 eV (root mean square; 4% of their mean), and the oxide ion's by 9%. Against the RPA at the same structures, 131 barriers of F, Cl, N₂ and the oxide ion differed by 8% in r²SCAN, 4% in HSE06, 5% in DD-PBE0 and 14% in HISS (root mean squares, over their mean of 1.3 eV). These defects' prefactors weren't tested, and nor was the harmonic approximation. We know of no measured barrier or rate that is surely this defect's, so these values are unchecked."], "members": [{"member": "cell 1, site 118", "r²SCAN": 1.27, "HSE06": 1.26, "DD-PBE0": 1.24, "HISS": 1.15, "HSE06, relaxed": 1.33}, {"member": "cell 2, site 118", "r²SCAN": 0.82, "HSE06": 0.73, "DD-PBE0": 0.72, "HISS": 0.67, "HSE06, relaxed": 0.73}, {"member": "cell 3, site 156", "note": "It starts from a lower form than the first search's, into which it settled.", "r²SCAN": 0.67, "HSE06": 0.71, "DD-PBE0": 0.72, "HISS": 0.88, "HSE06, relaxed": 0.71}, {"member": "cell 4, site 116", "r²SCAN": 1.9, "HSE06": 1.94, "DD-PBE0": 1.94, "HISS": 1.97}, {"member": "cell 5, site 91", "r²SCAN": 0.95, "HSE06": 1.02, "DD-PBE0": 1.03, "HISS": 1.08, "HSE06, relaxed": 1.01}, {"member": "cell 6, site 149", "r²SCAN": 2.05, "HSE06": 2.25, "DD-PBE0": 2.23, "HISS": 2.31, "HSE06, relaxed": 2.26}, {"member": "cell 7, site 152", "r²SCAN": 1.97, "HSE06": 2.11, "DD-PBE0": 2.13, "HISS": 2.34, "HSE06, relaxed": 2.1}], "agreement": {"margin": 0.05, "all methods": {"on_each_member's_sign": {"agree": 7, "disagree": 0}, "on_each_pair's_order": {"agree": 19, "disagree": 1, "too_close_to_tell": 1}}, "HSE06 against r²SCAN": {"on_each_member's_sign": {"agree": 7, "disagree": 0}, "on_each_pair's_order": {"agree": 20, "disagree": 0, "too_close_to_tell": 1}, "mean_difference": 0.0557, "mean_absolute_difference_as_percent_of_the_mean_size": 6.1, "mean_absolute_difference_in_changes_between_members_as_percent_of_their_mean_size": 16.2}, "DD-PBE0 against r²SCAN": {"on_each_member's_sign": {"agree": 7, "disagree": 0}, "on_each_pair's_order": {"agree": 20, "disagree": 0, "too_close_to_tell": 1}, "mean_difference": 0.0543, "mean_absolute_difference_as_percent_of_the_mean_size": 6.6, "mean_absolute_difference_in_changes_between_members_as_percent_of_their_mean_size": 17.1}, "HISS against r²SCAN": {"on_each_member's_sign": {"agree": 7, "disagree": 0}, "on_each_pair's_order": {"agree": 19, "disagree": 1, "too_close_to_tell": 1}, "mean_difference": 0.11, "mean_absolute_difference_as_percent_of_the_mean_size": 13.6, "mean_absolute_difference_in_changes_between_members_as_percent_of_their_mean_size": 33.3}, "HSE06, relaxed against r²SCAN": {"on_each_member's_sign": {"agree": 6, "disagree": 0}, "on_each_pair's_order": {"agree": 14, "disagree": 0, "too_close_to_tell": 1}, "mean_difference": 0.0683, "mean_absolute_difference_as_percent_of_the_mean_size": 7.6, "mean_absolute_difference_in_changes_between_members_as_percent_of_their_mean_size": 16.6}}}, {"quantity": "the formation energy at charge 0, in eV", "methods_and_checks": ["Plane-wave PAW DFT in our DFT code, in periodic amorphous cells of about 72 metal atoms that a learned potential quenched and r²SCAN relaxed. r²SCAN found the structures, and the hybrids are single points there. DD-PBE0 has 1/ε∞ of exact exchange, and HISS is a double range-separated hybrid. Each site is an O that was chosen beside its cell's widest void. \"HSE06, relaxed\" is no single point, but has each structure converged again in HSE06. At each charge DFT relaxed starting structures about the site. Where a first round of those gave a form of the wanted sort, with an even number of electrons, a learned potential proposed more. The lowest form of that sort was taken, which needn't be the lowest in the cell. Where hops were searched, it then settled, step by step, into any lower minimum that it reaches with its charge kept, either over less than 0.2 eV or, if that minimum is no hop away, by a way no higher than its lowest hop. The film wasn't annealed about it. Only whole, neutral N₂ was searched. The first starts lay within about 3.5 Å of the chosen O, and were followed wherever they relaxed to. No dispersion correction was added, which would lower a molecule's energy in the film. Its turning and rattling are treated as harmonic vibrations, which is crude in a wide void. A formation energy counts from the free molecule at rest. A site that has no such form, as one that traps nothing, has no value. At 30 sites of ten such defects in three compositions, r²SCAN's search was repeated with up to twice the starts and other random shakes. Of their 55 forms, 51 kept their energy within 0.05 eV. The other four differed by 0.3 to 0.5 eV (20 to 35% of r²SCAN's mean gap), two each way, so a search can miss a lower form. In cells four times as large, relaxed again in r²SCAN at the lower cutoff and with no new search, 55 formation energies moved by 0.13 eV, and 39 levels by 0.12 (root mean squares; both about 9% of that gap). Those of charged added O, of two holes and of two trapped electrons moved by up to 0.5. At the same structures, 16 r²SCAN levels differed in VASP by 0.04 eV, and 47 formation energies by 0.08 (root mean squares; 3 and 6% of that gap). No energy or level of this defect in an amorphous film was compared with a measurement, so those and their trends with composition are unchecked."], "members": [{"member": "cell 1, site 118", "note": "A form of it settled lower while its hops were searched.", "r²SCAN": 1.27, "HSE06": 1.74, "DD-PBE0": 1.72, "HISS": 1.74, "HSE06, relaxed": 1.66}, {"member": "cell 2, site 118", "r²SCAN": 0.77, "HSE06": 1.22, "DD-PBE0": 1.2, "HISS": 1.15, "HSE06, relaxed": 1.21}, {"member": "cell 3, site 156", "note": "A form of it settled lower while its hops were searched.", "r²SCAN": 1.11, "HSE06": 1.47, "DD-PBE0": 1.43, "HISS": 1.18, "HSE06, relaxed": 1.47}, {"member": "cell 4, site 116", "r²SCAN": 1.11, "HSE06": 1.49, "DD-PBE0": 1.46, "HISS": 1.33}, {"member": "cell 5, site 91", "r²SCAN": 1.18, "HSE06": 1.56, "DD-PBE0": 1.53, "HISS": 1.46, "HSE06, relaxed": 1.55}, {"member": "cell 6, site 149", "r²SCAN": 0.11, "HSE06": 0.45, "DD-PBE0": 0.44, "HISS": 0.39, "HSE06, relaxed": 0.45}, {"member": "cell 7, site 152", "r²SCAN": 0.66, "HSE06": 0.95, "DD-PBE0": 0.9, "HISS": 0.61, "HSE06, relaxed": 0.94}], "agreement": {"margin": 0.05, "all methods": {"on_each_member's_sign": {"agree": 7, "disagree": 0}, "on_each_pair's_order": {"agree": 19, "disagree": 0, "too_close_to_tell": 2}}, "HSE06 against r²SCAN": {"on_each_member's_sign": {"agree": 7, "disagree": 0}, "on_each_pair's_order": {"agree": 20, "disagree": 0, "too_close_to_tell": 1}, "mean_difference": 0.381, "mean_absolute_difference_as_percent_of_the_mean_size": 43.0, "mean_absolute_difference_in_changes_between_members_as_percent_of_their_mean_size": 16.0}, "DD-PBE0 against r²SCAN": {"on_each_member's_sign": {"agree": 7, "disagree": 0}, "on_each_pair's_order": {"agree": 20, "disagree": 0, "too_close_to_tell": 1}, "mean_difference": 0.353, "mean_absolute_difference_as_percent_of_the_mean_size": 39.8, "mean_absolute_difference_in_changes_between_members_as_percent_of_their_mean_size": 17.9}, "HISS against r²SCAN": {"on_each_member's_sign": {"agree": 7, "disagree": 0}, "on_each_pair's_order": {"agree": 19, "disagree": 0, "too_close_to_tell": 2}, "mean_difference": 0.236, "mean_absolute_difference_as_percent_of_the_mean_size": 28.2, "mean_absolute_difference_in_changes_between_members_as_percent_of_their_mean_size": 46.1}, "HSE06, relaxed against r²SCAN": {"on_each_member's_sign": {"agree": 6, "disagree": 0}, "on_each_pair's_order": {"agree": 15, "disagree": 0}, "mean_difference": 0.363, "mean_absolute_difference_as_percent_of_the_mean_size": 42.7, "mean_absolute_difference_in_changes_between_members_as_percent_of_their_mean_size": 12.5}}}]}